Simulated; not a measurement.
{"formula": "Ni5Ag3", "space_group": "Cmmm", "property": "plasma frequency and Fermi velocity", "method": {"name": "r²SCAN", "program": "The DFT code and BoltzTraP2 26.3.1", "known_error": "In our tests on 28 metals, its plasma frequencies missed the measured ones by 13% in the median and were mostly too high, most of all in the magnets Fe and FeSn, at 1.7 and 2.6 times the measured."}, "notes": ["BoltzTraP2 interpolated the bands from 325 irreducible k-points. The sums over the Fermi surface are at 300 K, without spin–orbit coupling. The plasma frequency is Drude's, unscreened. All electrons are taken to have one mean free path λ, which isn't calculated. Correlations that make electrons heavier are left out.", "These are the figures of the magnetic order that is given, and can change much with that order.", "The remaining notes are on the crystal's structure and ground state.", "r²SCAN can give a metal moments that are too large, or that the real one lacks, and can choose the wrong order."], "structure": {"cell": {"a": 7.454, "b": 7.579, "c": 3.68}, "sites": [["Ni", "2a", 0, 0, 0], ["Ni", "4e", 0.25, 0.25, 0], ["Ni", "4h", 0.2392, 0, 0.5], ["Ag", "2b", 0.5, 0, 0], ["Ag", "4j", 0, 0.2435, 0.5]], "relaxed_in": "r²SCAN", "starting_structure": "a guess, made by putting other elements into a known structure and scaling its cell"}, "values": {"plasma_frequency_eV": 5.6, "rms_fermi_velocity_1e5_m_per_s": 4.47, "resistivity_times_mean_free_path_1e-16_ohm_m2": 9.75, "lowest_plasma_frequency_eV": 5.41, "highest_plasma_frequency_eV": 5.81, "resistivity_times_mean_free_path_along_best_axis_1e-16_ohm_m2": 8.71, "resistivity_times_mean_free_path_along_worst_axis_1e-16_ohm_m2": 10.4, "spin_polarisation_of_current_percent": 65}, "ground_state": {"method": "r²SCAN", "program": "dft", "energy_above_hull_meV_per_atom": 317, "magnetic_order": "ferromagnetic"}, "notes_on_the_results": {"notes": ["The plasma frequency is 5.81 eV along b, 5.58 along a and 5.41 along c, with a root mean square of 5.60.", "The resistivity times λ is 8.71 × 10⁻¹⁶ Ω m² along b, 10.3 along a and 10.4 along c, with a harmonic mean of 9.75.", "The mean plasma frequency is 5.09 eV for the majority spin and 2.34 eV for the minority spin, which add in squares. In these sums the two spins have 0.15 and 0.63 states per eV and atom, with root-mean-square velocities of 9.22 and 2.08 × 10⁵ m/s. With one relaxation time, the current's spin polarisation is 65%, in favour of the majority spin."]}, "run_times": {"this_property": ["r²SCAN single point with band energies, 3 runs (8 atoms, 900 k-points, spin-polarised): from 12 s (bands at 124 k-points) to 62 s (bands at 320 k-points) on 16 vCPUs, summing to 1.8 min.", "BoltzTraP2, band interpolation and Boltzmann transport, 2 runs (8 atoms): 41 s (20 bands, 325 irreducible k-points) and 44 s (19 bands, 124 irreducible k-points) on 4 vCPUs (Intel Xeon).", "Together these used 35 vCPU-minutes."]}}